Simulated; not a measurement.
{"series": "Reactions with (CH3)2NNH2 in the gas: protolysis, by its H–CH3N(CH3)NH, at a precursor's Cl", "what_changes": "the precursor, which may be a fragment of one or the product of its earlier exchanges, and may never have been made", "about": "These values are gathered from the members' own records, and the series may have further members that aren't given here. A pair of members is compared in the methods that have both. The methods disagree on it if two put it in opposite orders, each by more than any stated margin, and it's otherwise too close to tell if one is within that margin. Signs are counted likewise. A percentage is null where the mean size is within the margin. Agreement between methods doesn't show that they're right.", "quantities": [{"quantity": "the reaction's enthalpy at 298 K, in kJ/mol", "methods_and_checks": ["Single points in def2-TZVPD in PySCF, on ωB97X-D3(BJ) structures (or in a few cases ωB97X-V's) that the learned potential OrbMol-v2 proposed, with harmonic thermal terms. Each is one reaction of free molecules in the gas, which was listed by rule, and the pair may react faster in another way. Against measurements on small molecules, ωB97M-V missed three of our five marks. Its reaction enthalpies are off by 7 kJ/mol on average (8%) in 27 cases with no transition metal, which passed, and by 20 (24%) in 14 with one, which missed. Its 16 rates of abstraction are off threefold on average, which passed. Its 12 other rates are off twentyfold, and their changes between like cases by 106%, which missed. The worst are its only two of transition metals: Ti(NMe2)4 with NH3 is ten million times too slow, for no known reason, and Fe(CO)4 with H2, which changes spin, 20,000 times too fast. Its 20 activation energies are off by 7 kJ/mol (42%), which missed. In that order CCSD(T), which lacks that Ti case, is off by 6%, 16%, elevenfold, eightfold and 21%. Four more cases have no calculated rate. Nearly all the rates are of silanes and germanes, and none is of Mo, W, Ru, Rh or Ir, nor of an exchange between centres, a silylation, an addition to an oxo or a transfer of O."], "members": [{"member": "Al(CH3)2Cl + (CH3)2NNH2 → Al(CH3N(CH3)NH)(CH3)2 + HCl", "note": "Its own record has doubts.", "ωB97M-V": 65.4, "PW6B95-D3(BJ)": 66.1, "PBE0-D3(BJ)": 69.7, "r²SCAN-D4": 65.3}, {"member": "AlCl3 + (CH3)2NNH2 → Al(CH3N(CH3)NH)Cl2 + HCl", "note": "Its own record has doubts.", "ωB97M-V": 28.3, "PW6B95-D3(BJ)": 28.7, "PBE0-D3(BJ)": 31.5, "r²SCAN-D4": 28.6}, {"member": "BCl3 + (CH3)2NNH2 → BCl2NHN(CH3)2 + HCl", "ωB97M-V": -58.3, "PW6B95-D3(BJ)": -56.2, "PBE0-D3(BJ)": -56.3, "r²SCAN-D4": -54.3}, {"member": "Co(tmeda)Cl2 + (CH3)2NNH2 → Co(CH3N(CH3)NH)(tmeda)Cl + HCl (tmeda is tetramethylethylenediamine, C6H16N2) (Co(tmeda)Cl2 as a quartet) (Co(CH3N(CH3)NH)(tmeda)Cl as a quartet)", "ωB97M-V": 114.0, "PW6B95-D3(BJ)": 116.4, "PBE0-D3(BJ)": 115.4, "r²SCAN-D4": 102.4}, {"member": "CoCl2 + (CH3)2NNH2 → Co(CH3N(CH3)NH)Cl + HCl (CoCl2 as a quartet) (Co(CH3N(CH3)NH)Cl as a quartet)", "note": "Its own record has doubts.", "ωB97M-V": 62.7, "PW6B95-D3(BJ)": 61.1, "PBE0-D3(BJ)": 60.8, "r²SCAN-D4": 46.9}, {"member": "CrO2Cl2 + (CH3)2NNH2 → CrO2(CH3N(CH3)NH)Cl + HCl", "note": "Its own record has doubts.", "ωB97M-V": -45.5, "PW6B95-D3(BJ)": -38.8, "PBE0-D3(BJ)": -37.8, "r²SCAN-D4": -33.1}, {"member": "CuCl + (CH3)2NNH2 → Cu(CH3N(CH3)NH) + HCl", "note": "Its own record has doubts.", "ωB97M-V": 123.3, "PW6B95-D3(BJ)": 106.6, "PBE0-D3(BJ)": 106.9, "r²SCAN-D4": 80.6}, {"member": "GeCl4 + (CH3)2NNH2 → GeCl3NHN(CH3)2 + HCl", "ωB97M-V": 29.0, "PW6B95-D3(BJ)": 33.5, "PBE0-D3(BJ)": 32.0, "r²SCAN-D4": 31.9}, {"member": "HfCl4 + (CH3)2NNH2 → Hf(CH3N(CH3)NH)Cl3 + HCl", "ωB97M-V": 8.0, "PW6B95-D3(BJ)": 12.1, "PBE0-D3(BJ)": 14.2, "r²SCAN-D4": 15.6}, {"member": "InCl3 + (CH3)2NNH2 → In(CH3N(CH3)NH)Cl2 + HCl", "note": "Its own record has doubts.", "ωB97M-V": 81.6, "PW6B95-D3(BJ)": 78.7, "PBE0-D3(BJ)": 78.1, "r²SCAN-D4": 72.0}, {"member": "IrCl(CO)3 + (CH3)2NNH2 → Ir(CH3N(CH3)NH)(CO)3 + HCl", "ωB97M-V": 77.1, "PW6B95-D3(BJ)": 76.2, "PBE0-D3(BJ)": 71.0, "r²SCAN-D4": 61.9}, {"member": "IrCl3 + (CH3)2NNH2 → Ir(CH3N(CH3)NH)Cl2 + HCl (IrCl3 as a triplet)", "note": "Its own record has doubts.", "ωB97M-V": -95.3, "PW6B95-D3(BJ)": -86.3, "PBE0-D3(BJ)": -81.6, "r²SCAN-D4": -73.8}, {"member": "MoCl4 + (CH3)2NNH2 → Mo(CH3N(CH3)NH)Cl3 + HCl (MoCl4 as a triplet) (Mo(CH3N(CH3)NH)Cl3 as a triplet)", "note": "Its own record has doubts.", "ωB97M-V": -28.9, "PW6B95-D3(BJ)": -21.3, "PBE0-D3(BJ)": -22.2, "r²SCAN-D4": -17.2}, {"member": "MoCl5 + (CH3)2NNH2 → Mo(CH3N(CH3)NH)Cl4 + HCl", "note": "Its own record has doubts.", "ωB97M-V": -79.6, "PW6B95-D3(BJ)": -68.1, "PBE0-D3(BJ)": -68.7, "r²SCAN-D4": -58.1}, {"member": "MoO2Cl2 + (CH3)2NNH2 → MoO2(CH3N(CH3)NH)Cl + HCl", "ωB97M-V": -5.0, "PW6B95-D3(BJ)": -0.5, "PBE0-D3(BJ)": -1.9, "r²SCAN-D4": 1.8}, {"member": "MoOCl3 + (CH3)2NNH2 → MoO(CH3N(CH3)NH)Cl2 + HCl", "note": "Its own record has doubts.", "ωB97M-V": -53.4, "PW6B95-D3(BJ)": -45.7, "PBE0-D3(BJ)": -48.3, "r²SCAN-D4": -43.9}, {"member": "MoOCl4 + (CH3)2NNH2 → MoO(CH3N(CH3)NH)Cl3 + HCl", "note": "Its own record has doubts.", "ωB97M-V": -75.9, "PW6B95-D3(BJ)": -66.7, "PBE0-D3(BJ)": -64.9, "r²SCAN-D4": -55.7}, {"member": "NbCl5 + (CH3)2NNH2 → Nb(CH3N(CH3)NH)Cl4 + HCl", "note": "Its own record has doubts.", "ωB97M-V": -43.7, "PW6B95-D3(BJ)": -35.0, "PBE0-D3(BJ)": -34.7, "r²SCAN-D4": -26.4}, {"member": "Ni(tmeda)Cl2 + (CH3)2NNH2 → Ni(CH3N(CH3)NH)(tmeda)Cl + HCl (tmeda is tetramethylethylenediamine, C6H16N2) (Ni(tmeda)Cl2 as a triplet) (Ni(CH3N(CH3)NH)(tmeda)Cl as a triplet)", "note": "Its own record has doubts.", "ωB97M-V": 129.3, "PW6B95-D3(BJ)": 129.4, "PBE0-D3(BJ)": 131.7, "r²SCAN-D4": 119.4}, {"member": "NiCl2 + (CH3)2NNH2 → Ni(CH3N(CH3)NH)Cl + HCl (NiCl2 as a triplet) (Ni(CH3N(CH3)NH)Cl as a triplet)", "note": "Its own record has doubts.", "ωB97M-V": 41.3, "PW6B95-D3(BJ)": 39.2, "PBE0-D3(BJ)": 39.1, "r²SCAN-D4": 28.1}, {"member": "PtCl2(CO)2 + (CH3)2NNH2 → Pt(CH3N(CH3)NH)Cl(CO)2 + HCl", "ωB97M-V": 49.4, "PW6B95-D3(BJ)": 51.3, "PBE0-D3(BJ)": 48.4, "r²SCAN-D4": 42.5}, {"member": "ReCl5 + (CH3)2NNH2 → Re(CH3N(CH3)NH)Cl4 + HCl (ReCl5 as a triplet) (Re(CH3N(CH3)NH)Cl4 as a triplet)", "note": "Its own record has doubts.", "ωB97M-V": -83.2, "PW6B95-D3(BJ)": -71.5, "PBE0-D3(BJ)": -71.2, "r²SCAN-D4": -71.7}, {"member": "RhCl(CO)2 + (CH3)2NNH2 → Rh(CH3N(CH3)NH)(CO)2 + HCl", "note": "Its own record has doubts.", "ωB97M-V": -12.0, "PW6B95-D3(BJ)": -13.7, "PBE0-D3(BJ)": -15.2, "r²SCAN-D4": -28.4}, {"member": "RhCl(PF3)2 + (CH3)2NNH2 → Rh(CH3N(CH3)NH)(PF3)2 + HCl", "note": "Its own record has doubts.", "ωB97M-V": -14.9, "PW6B95-D3(BJ)": -17.0, "PBE0-D3(BJ)": -18.6, "r²SCAN-D4": -27.3}, {"member": "RhCl3 + (CH3)2NNH2 → Rh(CH3N(CH3)NH)Cl2 + HCl", "note": "Its own record has doubts.", "ωB97M-V": -110.2, "PW6B95-D3(BJ)": -107.8, "PBE0-D3(BJ)": -108.7, "r²SCAN-D4": -111.1}, {"member": "RuCl4 + (CH3)2NNH2 → Ru(CH3N(CH3)NH)Cl3 + HCl", "note": "Its own record has doubts.", "ωB97M-V": -73.0, "PW6B95-D3(BJ)": -65.4, "PBE0-D3(BJ)": -65.2, "r²SCAN-D4": -60.1}, {"member": "ScCl3 + (CH3)2NNH2 → Sc(CH3N(CH3)NH)Cl2 + HCl", "note": "Its own record has doubts.", "ωB97M-V": 11.1, "PW6B95-D3(BJ)": 13.0, "PBE0-D3(BJ)": 13.9, "r²SCAN-D4": 14.5}, {"member": "SiCl4 + (CH3)2NNH2 → SiCl3NHN(CH3)2 + HCl", "ωB97M-V": 6.1, "PW6B95-D3(BJ)": 9.4, "PBE0-D3(BJ)": 8.9, "r²SCAN-D4": 9.6}, {"member": "SiH2Cl2 + (CH3)2NNH2 → SiH2ClNHN(CH3)2 + HCl", "ωB97M-V": 21.2, "PW6B95-D3(BJ)": 23.9, "PBE0-D3(BJ)": 24.0, "r²SCAN-D4": 24.3}, {"member": "SiHCl3 + (CH3)2NNH2 → SiHCl2NHN(CH3)2 + HCl", "ωB97M-V": 13.5, "PW6B95-D3(BJ)": 16.6, "PBE0-D3(BJ)": 16.4, "r²SCAN-D4": 16.8}, {"member": "SnCl2 + (CH3)2NNH2 → Sn(CH3N(CH3)NH)Cl + HCl", "ωB97M-V": 69.4, "PW6B95-D3(BJ)": 74.6, "PBE0-D3(BJ)": 72.1, "r²SCAN-D4": 69.4}, {"member": "SnCl4 + (CH3)2NNH2 → Sn(CH3N(CH3)NH)Cl3 + HCl", "ωB97M-V": 57.2, "PW6B95-D3(BJ)": 61.6, "PBE0-D3(BJ)": 59.8, "r²SCAN-D4": 59.2}, {"member": "TaCl5 + (CH3)2NNH2 → Ta(CH3N(CH3)NH)Cl4 + HCl", "ωB97M-V": -33.3, "PW6B95-D3(BJ)": -26.6, "PBE0-D3(BJ)": -25.9, "r²SCAN-D4": -19.5}, {"member": "Ti(CH3)Cl3 + (CH3)2NNH2 → Ti(CH3N(CH3)NH)(CH3)Cl2 + HCl", "ωB97M-V": 12.3, "PW6B95-D3(BJ)": 15.5, "PBE0-D3(BJ)": 16.1, "r²SCAN-D4": 20.5}, {"member": "TiCl4 + (CH3)2NNH2 → Ti(CH3N(CH3)NH)Cl3 + HCl", "ωB97M-V": -13.9, "PW6B95-D3(BJ)": -9.6, "PBE0-D3(BJ)": -8.6, "r²SCAN-D4": -3.1}, {"member": "VCl4 + (CH3)2NNH2 → V(CH3N(CH3)NH)Cl3 + HCl", "note": "Its own record has doubts.", "ωB97M-V": -48.3, "PW6B95-D3(BJ)": -40.1, "PBE0-D3(BJ)": -39.7, "r²SCAN-D4": -34.3}, {"member": "VOCl3 + (CH3)2NNH2 → VO(CH3N(CH3)NH)Cl2 + HCl", "note": "Its own record has doubts.", "ωB97M-V": -41.3, "PW6B95-D3(BJ)": -34.6, "PBE0-D3(BJ)": -33.7, "r²SCAN-D4": -30.3}, {"member": "WCl5 + (CH3)2NNH2 → W(CH3N(CH3)NH)Cl4 + HCl", "note": "Its own record has doubts.", "ωB97M-V": -67.1, "PW6B95-D3(BJ)": -57.9, "PBE0-D3(BJ)": -58.2, "r²SCAN-D4": -49.0}, {"member": "WCl6 + (CH3)2NNH2 → W(CH3N(CH3)NH)Cl5 + HCl", "ωB97M-V": -76.4, "PW6B95-D3(BJ)": -59.7, "PBE0-D3(BJ)": -57.6, "r²SCAN-D4": -46.8}, {"member": "WO2Cl2 + (CH3)2NNH2 → WO2(CH3N(CH3)NH)Cl + HCl", "ωB97M-V": -7.5, "PW6B95-D3(BJ)": -4.8, "PBE0-D3(BJ)": -3.7, "r²SCAN-D4": -0.5}, {"member": "WOCl4 + (CH3)2NNH2 → WO(CH3N(CH3)NH)Cl3 + HCl", "note": "Its own record has doubts.", "ωB97M-V": -46.2, "PW6B95-D3(BJ)": -41.0, "PBE0-D3(BJ)": -39.1, "r²SCAN-D4": -33.3}, {"member": "YCl3 + (CH3)2NNH2 → Y(CH3N(CH3)NH)Cl2 + HCl", "note": "Its own record has doubts.", "ωB97M-V": 38.5, "PW6B95-D3(BJ)": 39.6, "PBE0-D3(BJ)": 40.6, "r²SCAN-D4": 40.8}, {"member": "ZnCl2 + (CH3)2NNH2 → Zn(CH3N(CH3)NH)Cl + HCl", "ωB97M-V": 105.1, "PW6B95-D3(BJ)": 104.2, "PBE0-D3(BJ)": 103.5, "r²SCAN-D4": 96.6}, {"member": "ZrCl4 + (CH3)2NNH2 → Zr(CH3N(CH3)NH)Cl3 + HCl", "ωB97M-V": 4.0, "PW6B95-D3(BJ)": 8.9, "PBE0-D3(BJ)": 10.2, "r²SCAN-D4": 13.0}], "agreement": {"margin": 4.0, "all methods": {"on_each_member's_sign": {"agree": 40, "disagree": 0, "too_close_to_tell": 4}, "on_each_pair's_order": {"agree": 880, "disagree": 10, "too_close_to_tell": 56}}, "PW6B95-D3(BJ) against ωB97M-V": {"on_each_member's_sign": {"agree": 42, "disagree": 0, "too_close_to_tell": 2}, "on_each_pair's_order": {"agree": 908, "disagree": 1, "too_close_to_tell": 37}, "mean_difference": 3.71, "mean_absolute_difference_as_percent_of_the_mean_size": 9.8, "mean_absolute_difference_in_changes_between_members_as_percent_of_their_mean_size": 7.7}, "PBE0-D3(BJ) against ωB97M-V": {"on_each_member's_sign": {"agree": 41, "disagree": 0, "too_close_to_tell": 3}, "on_each_pair's_order": {"agree": 905, "disagree": 1, "too_close_to_tell": 40}, "mean_difference": 3.81, "mean_absolute_difference_as_percent_of_the_mean_size": 10.9, "mean_absolute_difference_in_changes_between_members_as_percent_of_their_mean_size": 8.7}, "r²SCAN-D4 against ωB97M-V": {"on_each_member's_sign": {"agree": 40, "disagree": 0, "too_close_to_tell": 4}, "on_each_pair's_order": {"agree": 883, "disagree": 10, "too_close_to_tell": 53}, "mean_difference": 3.38, "mean_absolute_difference_as_percent_of_the_mean_size": 21.0, "mean_absolute_difference_in_changes_between_members_as_percent_of_their_mean_size": 20.0}}}, {"quantity": "the enthalpy of the fastest path's highest saddle over the free reactants at 298 K, in kJ/mol", "methods_and_checks": ["Single points in def2-TZVPD in PySCF, on ωB97X-D3(BJ) structures (or in a few cases ωB97X-V's) that the learned potential OrbMol-v2 proposed, with harmonic thermal terms. Each is one reaction of free molecules in the gas, which was listed by rule, and the pair may react faster in another way. Against measurements on small molecules, ωB97M-V missed three of our five marks. Its reaction enthalpies are off by 7 kJ/mol on average (8%) in 27 cases with no transition metal, which passed, and by 20 (24%) in 14 with one, which missed. Its 16 rates of abstraction are off threefold on average, which passed. Its 12 other rates are off twentyfold, and their changes between like cases by 106%, which missed. The worst are its only two of transition metals: Ti(NMe2)4 with NH3 is ten million times too slow, for no known reason, and Fe(CO)4 with H2, which changes spin, 20,000 times too fast. Its 20 activation energies are off by 7 kJ/mol (42%), which missed. In that order CCSD(T), which lacks that Ti case, is off by 6%, 16%, elevenfold, eightfold and 21%. Four more cases have no calculated rate. Nearly all the rates are of silanes and germanes, and none is of Mo, W, Ru, Rh or Ir, nor of an exchange between centres, a silylation, an addition to an oxo or a transfer of O."], "members": [{"member": "BCl3 + (CH3)2NNH2 → BCl2NHN(CH3)2 + HCl", "ωB97M-V": 9.3, "PW6B95-D3(BJ)": 14.2, "PBE0-D3(BJ)": -0.2, "r²SCAN-D4": -2.5}, {"member": "CrO2Cl2 + (CH3)2NNH2 → CrO2(CH3N(CH3)NH)Cl + HCl", "note": "Its own record has doubts.", "ωB97M-V": 22.6, "PW6B95-D3(BJ)": 19.9, "PBE0-D3(BJ)": 13.3, "r²SCAN-D4": 8.8}, {"member": "GeCl4 + (CH3)2NNH2 → GeCl3NHN(CH3)2 + HCl", "ωB97M-V": 55.7, "PW6B95-D3(BJ)": 60.7, "PBE0-D3(BJ)": 49.2, "r²SCAN-D4": 47.6}, {"member": "HfCl4 + (CH3)2NNH2 → Hf(CH3N(CH3)NH)Cl3 + HCl", "ωB97M-V": 7.7, "PW6B95-D3(BJ)": 10.8, "PBE0-D3(BJ)": 8.7, "r²SCAN-D4": 9.1}, {"member": "MoCl4 + (CH3)2NNH2 → Mo(CH3N(CH3)NH)Cl3 + HCl (MoCl4 as a triplet) (Mo(CH3N(CH3)NH)Cl3 as a triplet)", "note": "Its own record has doubts.", "ωB97M-V": -34.0, "PW6B95-D3(BJ)": -27.4, "PBE0-D3(BJ)": -33.3, "r²SCAN-D4": -29.6}, {"member": "MoCl5 + (CH3)2NNH2 → Mo(CH3N(CH3)NH)Cl4 + HCl", "note": "Its own record has doubts.", "ωB97M-V": -50.6, "PW6B95-D3(BJ)": -46.6, "PBE0-D3(BJ)": -52.8, "r²SCAN-D4": -56.2}, {"member": "MoO2Cl2 + (CH3)2NNH2 → MoO2(CH3N(CH3)NH)Cl + HCl", "ωB97M-V": 10.0, "PW6B95-D3(BJ)": 12.6, "PBE0-D3(BJ)": 1.9, "r²SCAN-D4": 0.5}, {"member": "MoOCl3 + (CH3)2NNH2 → MoO(CH3N(CH3)NH)Cl2 + HCl", "note": "Its own record has doubts.", "ωB97M-V": -26.8, "PW6B95-D3(BJ)": -22.4, "PBE0-D3(BJ)": -33.6, "r²SCAN-D4": -32.2}, {"member": "MoOCl4 + (CH3)2NNH2 → MoO(CH3N(CH3)NH)Cl3 + HCl", "note": "Its own record has doubts.", "ωB97M-V": -56.8, "PW6B95-D3(BJ)": -46.1, "PBE0-D3(BJ)": -51.1, "r²SCAN-D4": -50.2}, {"member": "NbCl5 + (CH3)2NNH2 → Nb(CH3N(CH3)NH)Cl4 + HCl", "note": "Its own record has doubts.", "ωB97M-V": -18.7, "PW6B95-D3(BJ)": -18.1, "PBE0-D3(BJ)": -23.8, "r²SCAN-D4": -24.0}, {"member": "PtCl2(CO)2 + (CH3)2NNH2 → Pt(CH3N(CH3)NH)Cl(CO)2 + HCl", "ωB97M-V": 141.6, "PW6B95-D3(BJ)": 136.5, "PBE0-D3(BJ)": 128.0, "r²SCAN-D4": 109.1}, {"member": "ReCl5 + (CH3)2NNH2 → Re(CH3N(CH3)NH)Cl4 + HCl (ReCl5 as a triplet) (Re(CH3N(CH3)NH)Cl4 as a triplet)", "note": "Its own record has doubts.", "ωB97M-V": -69.1, "PW6B95-D3(BJ)": -61.2, "PBE0-D3(BJ)": -69.1, "r²SCAN-D4": -71.6}, {"member": "RhCl(CO)2 + (CH3)2NNH2 → Rh(CH3N(CH3)NH)(CO)2 + HCl", "note": "Its own record has doubts.", "ωB97M-V": -48.6, "PW6B95-D3(BJ)": -45.0, "PBE0-D3(BJ)": -54.6, "r²SCAN-D4": -60.3}, {"member": "RhCl(PF3)2 + (CH3)2NNH2 → Rh(CH3N(CH3)NH)(PF3)2 + HCl", "note": "Its own record has doubts.", "ωB97M-V": -49.5, "PW6B95-D3(BJ)": -47.7, "PBE0-D3(BJ)": -62.0, "r²SCAN-D4": -66.2}, {"member": "RhCl3 + (CH3)2NNH2 → Rh(CH3N(CH3)NH)Cl2 + HCl", "note": "Its own record has doubts.", "ωB97M-V": -140.8, "PW6B95-D3(BJ)": -139.3, "PBE0-D3(BJ)": -148.9, "r²SCAN-D4": -158.4}, {"member": "RuCl4 + (CH3)2NNH2 → Ru(CH3N(CH3)NH)Cl3 + HCl", "note": "Its own record has doubts.", "ωB97M-V": -74.0, "PW6B95-D3(BJ)": -62.7, "PBE0-D3(BJ)": -68.6, "r²SCAN-D4": -70.1}, {"member": "SiCl4 + (CH3)2NNH2 → SiCl3NHN(CH3)2 + HCl", "ωB97M-V": 65.3, "PW6B95-D3(BJ)": 68.9, "PBE0-D3(BJ)": 60.5, "r²SCAN-D4": 61.7}, {"member": "SiH2Cl2 + (CH3)2NNH2 → SiH2ClNHN(CH3)2 + HCl", "ωB97M-V": 30.4, "PW6B95-D3(BJ)": 34.4, "PBE0-D3(BJ)": 21.8, "r²SCAN-D4": 21.2}, {"member": "SiHCl3 + (CH3)2NNH2 → SiHCl2NHN(CH3)2 + HCl", "ωB97M-V": 45.1, "PW6B95-D3(BJ)": 49.2, "PBE0-D3(BJ)": 39.0, "r²SCAN-D4": 40.1}, {"member": "SnCl4 + (CH3)2NNH2 → Sn(CH3N(CH3)NH)Cl3 + HCl", "ωB97M-V": 48.9, "PW6B95-D3(BJ)": 53.2, "PBE0-D3(BJ)": 39.2, "r²SCAN-D4": 35.2}, {"member": "TaCl5 + (CH3)2NNH2 → Ta(CH3N(CH3)NH)Cl4 + HCl", "ωB97M-V": -9.1, "PW6B95-D3(BJ)": -8.3, "PBE0-D3(BJ)": -13.7, "r²SCAN-D4": -14.5}, {"member": "Ti(CH3)Cl3 + (CH3)2NNH2 → Ti(CH3N(CH3)NH)(CH3)Cl2 + HCl", "ωB97M-V": 18.3, "PW6B95-D3(BJ)": 18.6, "PBE0-D3(BJ)": 8.5, "r²SCAN-D4": 11.3}, {"member": "TiCl4 + (CH3)2NNH2 → Ti(CH3N(CH3)NH)Cl3 + HCl", "ωB97M-V": 10.1, "PW6B95-D3(BJ)": 9.9, "PBE0-D3(BJ)": 0.7, "r²SCAN-D4": 1.6}, {"member": "VCl4 + (CH3)2NNH2 → V(CH3N(CH3)NH)Cl3 + HCl", "note": "Its own record has doubts.", "ωB97M-V": -22.3, "PW6B95-D3(BJ)": -21.8, "PBE0-D3(BJ)": -30.3, "r²SCAN-D4": -30.3}, {"member": "VOCl3 + (CH3)2NNH2 → VO(CH3N(CH3)NH)Cl2 + HCl", "note": "Its own record has doubts.", "ωB97M-V": -13.2, "PW6B95-D3(BJ)": -11.9, "PBE0-D3(BJ)": -20.0, "r²SCAN-D4": -20.7}, {"member": "WCl5 + (CH3)2NNH2 → W(CH3N(CH3)NH)Cl4 + HCl", "note": "Its own record has doubts.", "ωB97M-V": -38.5, "PW6B95-D3(BJ)": -34.3, "PBE0-D3(BJ)": -40.8, "r²SCAN-D4": -43.0}, {"member": "WCl6 + (CH3)2NNH2 → W(CH3N(CH3)NH)Cl5 + HCl", "ωB97M-V": 52.1, "PW6B95-D3(BJ)": 55.6, "PBE0-D3(BJ)": 59.6, "r²SCAN-D4": 66.6}, {"member": "WO2Cl2 + (CH3)2NNH2 → WO2(CH3N(CH3)NH)Cl + HCl", "ωB97M-V": 7.3, "PW6B95-D3(BJ)": 9.4, "PBE0-D3(BJ)": 1.1, "r²SCAN-D4": -0.9}, {"member": "WOCl4 + (CH3)2NNH2 → WO(CH3N(CH3)NH)Cl3 + HCl", "note": "Its own record has doubts.", "ωB97M-V": -35.8, "PW6B95-D3(BJ)": -28.0, "PBE0-D3(BJ)": -33.3, "r²SCAN-D4": -33.7}, {"member": "ZrCl4 + (CH3)2NNH2 → Zr(CH3N(CH3)NH)Cl3 + HCl", "ωB97M-V": 5.4, "PW6B95-D3(BJ)": 8.9, "PBE0-D3(BJ)": 4.9, "r²SCAN-D4": 5.2}], "agreement": {"margin": 4.0, "all methods": {"on_each_member's_sign": {"agree": 26, "disagree": 0, "too_close_to_tell": 4}, "on_each_pair's_order": {"agree": 393, "disagree": 9, "too_close_to_tell": 33}}, "PW6B95-D3(BJ) against ωB97M-V": {"on_each_member's_sign": {"agree": 30, "disagree": 0}, "on_each_pair's_order": {"agree": 404, "disagree": 0, "too_close_to_tell": 31}, "mean_difference": 3.33, "mean_absolute_difference_as_percent_of_the_mean_size": 9.5, "mean_absolute_difference_in_changes_between_members_as_percent_of_their_mean_size": 6.4}, "PBE0-D3(BJ) against ωB97M-V": {"on_each_member's_sign": {"agree": 26, "disagree": 0, "too_close_to_tell": 4}, "on_each_pair's_order": {"agree": 398, "disagree": 2, "too_close_to_tell": 35}, "mean_difference": -4.72, "mean_absolute_difference_as_percent_of_the_mean_size": 15.4, "mean_absolute_difference_in_changes_between_members_as_percent_of_their_mean_size": 10.3}, "r²SCAN-D4 against ωB97M-V": {"on_each_member's_sign": {"agree": 26, "disagree": 0, "too_close_to_tell": 4}, "on_each_pair's_order": {"agree": 395, "disagree": 5, "too_close_to_tell": 35}, "mean_difference": -6.28, "mean_absolute_difference_as_percent_of_the_mean_size": 20.9, "mean_absolute_difference_in_changes_between_members_as_percent_of_their_mean_size": 15.7}}}]}